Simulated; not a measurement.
{"material": "P6₃/mmc Sr(10-11) on I4mm Pb₂ZrTiO₆(110) [perovskite (100)]", "family": "metals on semiconductors and insulators", "design": {"substrate": "Pb2ZrTiO6", "film": "Sr", "fit": 1}, "method": "One abrupt interface between two stoichiometric slabs in vacuum, at 0 K, with the film strained to the substrate. Indices are on the axes of each space group's standard setting. Each crystal was relaxed beforehand in r²SCAN+rVV10 in VASP. The learned potential PET-MAD ranked its faces and endings, and with D3 chose the arrangement, and but for magnetic metals and some other magnets set the film's thinning and inner displacements and each slab's far face, which DFT holds as they are. r²SCAN+rVV10 in our DFT code (PAW, 480 eV, dipole correction) relaxed up to 6 Å on each side of the interface, and the same atoms of each slab alone, for up to three pairs of endings. The values are those of the pair with the highest work of separation less the cost of its two cuts, which is the potential's less what the bare slabs gain in DFT. Band edges are those of the unstrained bulk crystals in HSE06, plus any spin–orbit shift, lined up by the atoms' potentials in each slab's middle, and followed to the interface along any field there. The spin–orbit shifts of Pb₂ZrTiO₆ are HSE06's own, on that build. They're how far the whole zone's edges move, against the mean potential, when the coupling is turned on.", "check_against_measurements": {"summary": "The barriers were compared with published measurements on 249 pairs, whatever face was measured and with a pair's two barriers related by its measured gap, and were 0.45 eV off for electrons and 0.53 for holes (root mean square), with the largest misses on wide gaps. Their differences between two substrates under one metal beat predicting none, though for electrons only narrowly without the gaps of over 5 eV, but those between two metals on one substrate didn't: they were 0.44 eV off against 0.38, though 70% of those measured at 0.2 eV or more had the right sign. The works were compared with those of 62 pairs, mostly from liquid drops on ceramics or glass and then raised by 28% (the median by which the solid metals' calculated surface energies exceed their liquids' measured surface tensions), and were 0.76 J/m² too high on average, most of all on nitrides, SiC and diamond, and their differences were worse than predicting none (1.04 against 0.54 J/m²). The dipole is unchecked. Where two metals' barriers were calculated to differ by 0.65 eV or more, the measured difference was typically a third of that, so a ranking of metals is the calculation's, and may not hold in real contacts. The 25 electron barriers that were calculated at 0.6 eV or less, with 1.5 eV or more for holes, were 0.5 eV too low on average. About a fifth of the library was added after this comparison: most of its magnets, ordered alloys and semimetals, every crystal of over 24 atoms, and those with Pr, Nd or a noble gas. Eleven electron barriers with those metals, seven of them Cr's, were then 0.77 eV off, or 0.43 without Cr on BN, which was 2.2 eV too low. Three more were stopped unfinished.", "properties": {"electron barrier": {"bar": "missed, with an error in a change of substrate of 0.63 eV, against a bar of 0.40 and 1.31 for predicting no change", "least_change_taken_as_resolved": "0.65 eV"}, "hole barrier": {"bar": "missed, with an error in a change of substrate of 0.80 eV, against a bar of 0.40 and 1.71 for predicting no change", "least_change_taken_as_resolved": "0.8 eV"}}, "failed": {"a barrier's change between two metals on one substrate": "an error of 0.44 eV, against a bar of 0.40 and 0.38 for predicting no change", "work of separation": "an error in a change of 1.04 J/m², against a bar of 0.45 and 0.54 for predicting no change"}}, "known_limit": "Against measurements of liquid metals on crystals with a gap, this method's works of separation did worse than predicting no change. They are those of ideal, clean faces, and can be many times the measured ones, above all on diamond, SiC and nitrides. Our DFT code often warns that a k-mesh, which is shifted off Γ, lacks the crystal's symmetry. For 107 bulk crystals with that warning, the HSE06 gaps were within 0.1 eV of VASP's. Its effect on the slabs is untested.", "warnings": ["Pb₂ZrTiO₆ is a small ordered cell, which stands for a crystal whose mixed atoms are usually disordered. Its gap and band edges may differ from a random one's by a few tenths of an eV.", "Nothing tests how far the two crystals would react in time, or whether this interface could be grown. Other faces, endings or oxygen contents can give very different values."], "caution": "Some of these results are doubtful; see the notes after them.", "substrate": {"formula": "Pb2ZrTiO6", "space_group": "I4mm", "lattice_lengths_A": [5.683, 5.683, 8.287], "face": "(110)", "cells_in_the_ending": 1, "outer_planes_before_relaxing": "ZrTiO₄, Pb₂O₂ at 2.0 Å", "on_the_relaxed_bare_face": "each element's outermost atom lies at a depth of 0.0 Å for O, 0.3 Å for Zr, 0.3 Å for Ti and 1.7 Å for Pb", "hse06_gap_eV": 3.11, "r2scan_rvv10_gap_without_spin_orbit_coupling_eV": 2.58, "spin_orbit_coupling_included": true, "bare_ionisation_energy_eV": 5.95, "bare_electron_affinity_eV": 2.84}, "film": {"formula": "Sr", "space_group": "P6_3/mmc", "lattice_lengths_A": [4.275, 4.275, 7.102], "face": "(10-11)", "cells_in_the_ending": 1, "outer_planes_before_relaxing": "Sr, Sr at 0.5 Å", "note": "The lattice lengths are the unstrained crystal's, and the bare levels the strained film's.", "bare_work_function_eV": 2.6}, "fit": "3 cells of Sr(10-11) on 3 of Pb₂ZrTiO₆(110), with [2-1-1-3] along [001], in 99.9 Å² and 174 atoms; the film is strained by +2.3% and −5.0% in the plane and +0.9% along its normal", "values": {"electron_barrier_eV": null, "hole_barrier_eV": null, "work_of_separation_J_per_m2": 2.14, "shortest_distance_across_A": 2.51, "interface_dipole_eV": null}, "standard_errors": {"electron_barrier_eV": null, "hole_barrier_eV": null, "interface_dipole_eV": null}, "definitions": {"electron_barrier_eV": "The substrate's conduction edge less the Fermi level.", "hole_barrier_eV": "The Fermi level less the substrate's valence edge.", "work_of_separation_J_per_m2": "The energy to part the interface into two relaxed slabs, with the film still strained.", "shortest_distance_across_A": "The shortest distance between an atom of the substrate and one of the film.", "interface_dipole_eV": "How far joining raises the film's levels against the substrate's, from where a common vacuum level puts them.", "standard_errors": "Rough allowances for tied endings, a field in a slab, charge in r²SCAN's bands or a semimetal's gap on the k-mesh. They aren't statistical, and leave out the method's own error."}, "search": ["the learned potential PET-MAD, with D3's dispersion, relaxed 32 placings of 2 pairs of endings, and has a work of separation of 2.15 J/m² for this one", "Pb₂ZrTiO₆ ends, before relaxing and in one cell of its face, in ZrTiO₄, Pb₂O₂ at 2.0 Å", "Sr ends, before relaxing and in one cell of its face, in Sr, Sr at 0.5 Å", "Pb₂ZrTiO₆'s indices are on its ordered cell's axes, and its (110) is the (100) face of its parent perovskite"], "other_endings": null, "bonding": "shortest distance across 2.51 Å (Sr–O, the film's atom first); contacts within 1.17 times their covalent radii and 0.7 Å of both atoms' shortest: Sr–O 24.0 per nm² at 2.51–2.66 Å", "structure": {"cell_A": [[-5.949, 5.769, 0.0], [-5.418, -11.539, 0.0], [0.0, 0.0, 44.8]], "symbols": "O Pb Pb O Zr Ti O O O O O Pb Pb O Zr Ti O O O O O Pb Pb O Zr Ti O O O O O Pb Pb O Zr Ti O O O O O Pb Pb O Zr Ti O O O O O Pb Pb O Zr Ti O O O O O Pb Pb O Zr Ti O O O O O Pb Pb O Zr Ti O O O O O Pb Pb O Zr Ti O O O O O Pb Pb O Zr Ti O O O O O Pb Pb O Zr Ti O O O O O Pb Pb O Zr Ti O O O O O Pb Pb O Zr Ti O O O O O Pb Pb O Zr Ti O O O O O Pb Pb O Zr Ti O O O O Sr Sr Sr Sr Sr Sr Sr Sr Sr Sr Sr Sr Sr Sr Sr Sr Sr Sr Sr Sr Sr Sr Sr Sr", "substrate_atoms": 150, "positions_from_the_learned_potential_A": [[-6.74, 1.56, 7.26], [-1.5, -1.91, 7.36], [-4.3, -4.34, 7.29], [-3.88, -2.07, 7.39], [-7.05, 1.13, 9.25], [-4.12, -1.68, 9.21], [-2.16, -2.91, 9.31], [-5.62, -0.61, 9.15], [-2.78, -0.24, 9.18], [-4.97, -3.51, 9.35], [-3.85, -1.85, 11.22], [-4.16, -4.44, 11.37], [-1.41, -1.68, 11.31], [-6.83, 1.11, 11.34], [-4.09, -1.63, 13.3], [-7.05, 1.24, 13.3], [-5.49, -0.27, 13.3], [-2.42, -3.25, 13.3], [-5.32, -3.32, 13.3], [-2.44, -0.35, 13.3], [-6.85, 1.05, 15.25], [-1.35, -1.49, 15.31], [-4.15, -4.37, 15.31], [-3.88, -1.84, 15.37], [-7.06, 1.25, 17.32], [-4.08, -1.65, 17.32], [-2.52, -3.16, 17.32], [-5.39, -0.37, 17.32], [-2.52, -0.44, 17.32], [-5.24, -3.24, 17.32], [-3.88, -1.84, 19.27], [-4.15, -4.37, 19.33], [-1.35, -1.49, 19.33], [-6.85, 1.05, 19.39], [-4.04, -1.68, 21.33], [-7.07, 1.26, 21.31], [-5.48, -0.29, 21.49], [-2.44, -3.22, 21.38], [-5.33, -3.31, 21.4], [-2.45, -0.33, 21.4], [-6.88, 1.07, 23.34], [-1.23, -1.42, 23.21], [-4.21, -4.52, 23.19], [-3.91, -1.8, 23.45], [-7.06, 1.24, 25.35], [-4.03, -1.68, 25.3], [-2.58, -3.1, 25.68], [-5.45, -0.31, 25.54], [-2.66, -0.3, 25.69], [-5.38, -3.09, 25.67], [-6.39, -9.98, 7.26], [-7.09, -7.68, 7.36], [-4.48, 1.42, 7.29], [-4.06, 3.7, 7.39], [-1.28, 1.13, 9.25], [-4.3, 4.09, 9.21], [-7.76, -8.68, 9.31], [-5.8, 5.16, 9.15], [-8.38, -6.01, 9.18], [-5.14, 2.26, 9.35], [-9.45, -7.62, 11.22], [-4.34, 1.33, 11.37], [-7.01, -7.45, 11.31], [-6.47, -10.43, 11.34], [-4.26, 4.14, 13.3], [-1.28, 1.24, 13.3], [-5.67, 5.5, 13.3], [-2.59, 2.52, 13.3], [-5.5, 2.45, 13.3], [-8.03, -6.12, 13.3], [-1.08, 1.05, 15.25], [-6.94, -7.26, 15.31], [-4.32, 1.39, 15.31], [-4.06, 3.93, 15.37], [-1.29, 1.25, 17.32], [-4.25, 4.12, 17.32], [-2.69, 2.61, 17.32], [-5.57, 5.4, 17.32], [-8.12, -6.21, 17.32], [-5.41, 2.53, 17.32], [-4.06, 3.93, 19.27], [-4.32, 1.39, 19.33], [-6.94, -7.26, 19.33], [-1.08, 1.05, 19.39], [-4.22, 4.09, 21.32], [-6.71, -10.28, 21.32], [-5.66, 5.49, 21.49], [-8.03, -8.99, 21.4], [-5.51, 2.46, 21.4], [-8.05, -6.11, 21.39], [-6.52, -10.46, 23.36], [-6.83, -7.23, 23.19], [-4.38, 1.27, 23.2], [-9.51, -7.55, 23.44], [-6.68, -10.29, 25.4], [-9.63, -7.44, 25.3], [-8.16, -8.86, 25.65], [-11.05, -6.07, 25.57], [-8.27, -6.06, 25.69], [-5.56, 2.69, 25.66], [-6.57, -4.21, 7.26], [-7.27, -1.91, 7.36], [-10.07, -4.34, 7.29], [-3.7, -7.84, 7.39], [-6.87, -4.64, 9.25], [-3.95, -7.45, 9.21], [-7.93, -2.91, 9.31], [-5.45, -6.38, 9.15], [-8.55, -0.24, 9.18], [-4.79, -9.28, 9.35], [-3.67, -7.62, 11.22], [-9.94, -4.44, 11.37], [-7.18, -1.68, 11.31], [-6.65, -4.66, 11.34], [-3.91, -7.4, 13.3], [-6.87, -4.53, 13.3], [-5.31, -6.04, 13.3], [-8.19, -3.25, 13.3], [-5.14, -9.09, 13.3], [-8.21, -0.35, 13.3], [-6.68, -4.72, 15.25], [-7.12, -1.49, 15.31], [-9.92, -4.37, 15.31], [-3.7, -7.61, 15.37], [-6.89, -4.52, 17.32], [-3.9, -7.42, 17.32], [-8.29, -3.16, 17.32], [-5.21, -6.14, 17.32], [-8.29, -0.44, 17.32], [-5.06, -9.01, 17.32], [-3.7, -7.61, 19.27], [-9.92, -4.37, 19.33], [-7.12, -1.49, 19.33], [-6.68, -4.72, 19.39], [-3.86, -7.45, 21.33], [-6.9, -4.51, 21.31], [-5.3, -6.06, 21.49], [-8.21, -3.22, 21.39], [-5.16, -9.08, 21.4], [-8.22, -0.34, 21.4], [-6.7, -4.7, 23.33], [-6.99, -1.43, 23.19], [-9.98, -4.51, 23.21], [-3.74, -7.57, 23.45], [-6.88, -4.53, 25.34], [-3.86, -7.46, 25.3], [-8.35, -3.11, 25.67], [-5.28, -6.08, 25.53], [-8.44, -0.31, 25.69], [-5.19, -8.86, 25.72], [-6.98, -0.55, 37.54], [-3.38, -2.87, 37.08], [-6.05, 1.84, 34.31], [-6.15, -2.32, 33.81], [-2.76, -3.27, 30.99], [-5.45, -0.12, 30.72], [-6.9, -1.68, 27.14], [-3.99, -4.6, 27.15], [-4.82, -8.24, 37.54], [-7.17, -4.79, 37.08], [-3.89, -5.85, 34.31], [-9.94, -4.24, 33.81], [-6.76, -4.93, 30.73], [-9.43, -1.7, 30.52], [-9.72, -4.59, 27.22], [-6.74, -7.41, 27.19], [-3.19, 1.38, 37.54], [-5.54, 4.83, 37.08], [-7.68, -7.77, 34.31], [-2.36, -0.39, 33.81], [-4.7, 4.06, 30.82], [-6.82, -10.05, 30.34], [-1.15, -1.66, 27.17], [-4.16, 1.22, 27.13]], "relaxed_positions_A": [[-6.74, 1.56, 7.26], [-1.5, -1.91, 7.36], [-4.3, -4.34, 7.29], [-3.88, -2.07, 7.39], [-7.05, 1.13, 9.25], [-4.12, -1.68, 9.21], [-2.16, -2.91, 9.31], [-5.62, -0.61, 9.15], [-2.78, -0.24, 9.18], [-4.97, -3.51, 9.35], [-3.85, -1.85, 11.22], [-4.16, -4.44, 11.37], [-1.41, -1.68, 11.31], [-6.83, 1.11, 11.34], [-4.09, -1.63, 13.3], [-7.05, 1.24, 13.3], [-5.49, -0.27, 13.3], [-2.42, -3.25, 13.3], [-5.32, -3.32, 13.3], [-2.44, -0.35, 13.3], [-6.85, 1.05, 15.25], [-1.35, -1.49, 15.31], [-4.15, -4.37, 15.31], [-3.88, -1.84, 15.37], [-7.06, 1.25, 17.32], [-4.08, -1.65, 17.32], [-2.52, -3.16, 17.32], [-5.39, -0.37, 17.32], [-2.52, -0.44, 17.32], [-5.24, -3.24, 17.32], [-3.88, -1.84, 19.27], [-4.15, -4.37, 19.33], [-1.35, -1.49, 19.33], [-6.85, 1.05, 19.39], [-4.08, -1.65, 21.33], [-7.04, 1.22, 21.34], [-5.48, -0.26, 21.44], [-2.42, -3.24, 21.41], [-5.31, -3.31, 21.4], [-2.44, -0.37, 21.4], [-6.88, 1.09, 23.37], [-1.37, -1.56, 23.21], [-4.12, -4.39, 23.21], [-3.83, -1.88, 23.47], [-7.07, 1.25, 25.35], [-4.14, -1.59, 25.38], [-2.55, -3.13, 25.66], [-5.48, -0.28, 25.71], [-2.67, -0.29, 25.67], [-5.39, -3.09, 25.67], [-6.39, -9.98, 7.26], [-7.09, -7.68, 7.36], [-4.48, 1.42, 7.29], [-4.06, 3.7, 7.39], [-1.28, 1.13, 9.25], [-4.3, 4.09, 9.21], [-7.76, -8.68, 9.31], [-5.8, 5.16, 9.15], [-8.38, -6.01, 9.18], [-5.14, 2.26, 9.35], [-9.45, -7.62, 11.22], [-4.34, 1.33, 11.37], [-7.01, -7.45, 11.31], [-6.47, -10.43, 11.34], [-4.26, 4.14, 13.3], [-1.28, 1.24, 13.3], [-5.67, 5.5, 13.3], [-2.59, 2.52, 13.3], [-5.5, 2.45, 13.3], [-8.03, -6.12, 13.3], [-1.08, 1.05, 15.25], [-6.94, -7.26, 15.31], [-4.32, 1.39, 15.31], [-4.06, 3.93, 15.37], [-1.29, 1.25, 17.32], [-4.25, 4.12, 17.32], [-2.69, 2.61, 17.32], [-5.57, 5.4, 17.32], [-8.12, -6.21, 17.32], [-5.41, 2.53, 17.32], [-4.06, 3.93, 19.27], [-4.32, 1.39, 19.33], [-6.94, -7.26, 19.33], [-1.08, 1.05, 19.39], [-4.26, 4.13, 21.33], [-6.68, -10.32, 21.34], [-5.66, 5.51, 21.42], [-8.02, -9.01, 21.43], [-5.48, 2.45, 21.4], [-8.03, -6.14, 21.4], [-6.51, -10.47, 23.37], [-6.97, -7.35, 23.21], [-4.27, 1.39, 23.19], [-9.44, -7.63, 23.46], [-6.7, -10.29, 25.35], [-9.74, -7.35, 25.38], [-8.13, -8.89, 25.6], [-11.08, -6.05, 25.73], [-8.28, -6.07, 25.69], [-5.57, 2.69, 25.68], [-6.57, -4.21, 7.26], [-7.27, -1.91, 7.36], [-10.07, -4.34, 7.29], [-3.7, -7.84, 7.39], [-6.87, -4.64, 9.25], [-3.95, -7.45, 9.21], [-7.93, -2.91, 9.31], [-5.45, -6.38, 9.15], [-8.55, -0.24, 9.18], [-4.79, -9.28, 9.35], [-3.67, -7.62, 11.22], [-9.94, -4.44, 11.37], [-7.18, -1.68, 11.31], [-6.65, -4.66, 11.34], [-3.91, -7.4, 13.3], [-6.87, -4.53, 13.3], [-5.31, -6.04, 13.3], [-8.19, -3.25, 13.3], [-5.14, -9.09, 13.3], [-8.21, -0.35, 13.3], [-6.68, -4.72, 15.25], [-7.12, -1.49, 15.31], [-9.92, -4.37, 15.31], [-3.7, -7.61, 15.37], [-6.89, -4.52, 17.32], [-3.9, -7.42, 17.32], [-8.29, -3.16, 17.32], [-5.21, -6.14, 17.32], [-8.29, -0.44, 17.32], [-5.06, -9.01, 17.32], [-3.7, -7.61, 19.27], [-9.92, -4.37, 19.33], [-7.12, -1.49, 19.33], [-6.68, -4.72, 19.39], [-3.9, -7.41, 21.33], [-6.85, -4.55, 21.34], [-5.3, -6.03, 21.42], [-8.2, -3.25, 21.43], [-5.13, -9.08, 21.41], [-8.21, -0.37, 21.4], [-6.69, -4.7, 23.36], [-7.14, -1.56, 23.2], [-9.86, -4.37, 23.2], [-3.66, -7.63, 23.47], [-6.9, -4.53, 25.35], [-3.96, -7.37, 25.39], [-8.32, -3.14, 25.63], [-5.3, -6.06, 25.69], [-8.44, -0.3, 25.68], [-5.2, -8.86, 25.68], [-6.94, -0.55, 37.65], [-3.35, -2.87, 37.18], [-6.01, 1.84, 34.41], [-6.11, -2.32, 33.92], [-2.76, -3.26, 31.04], [-5.41, -0.1, 30.7], [-6.97, -1.7, 27.19], [-3.98, -4.53, 27.22], [-4.78, -8.24, 37.65], [-7.14, -4.79, 37.18], [-3.85, -5.85, 34.41], [-9.9, -4.24, 33.92], [-6.75, -4.95, 30.77], [-9.38, -1.72, 30.61], [-9.73, -4.52, 27.26], [-6.81, -7.44, 27.22], [-3.15, 1.38, 37.65], [-5.51, 4.82, 37.18], [-7.64, -7.78, 34.41], [-2.32, -0.39, 33.92], [-4.75, 4.15, 30.9], [-6.82, -9.95, 30.55], [-1.23, -1.66, 27.25], [-4.12, 1.28, 27.17]], "largest_force_eV_per_A": 0.043}, "notes_on_the_results": {"warnings": ["The Fermi level has reached r²SCAN's own conduction band, whose carriers hold it back, so the barriers are less sure. The edges are read just behind the relaxed atoms.", "The joined cell has rearranged, moving an atom of Sr in Sr by 2.2 Å, and another search could end elsewhere.", "In the joined cell, through much of the slab of Sr, some distances between neighbours have changed by about 0.4 Å beyond any strain, so it may no longer have the structure that is named.", "The comparison with measurements had no search of the whole zone, and took every spin–orbit shift from r²SCAN, so it doesn't test how the edges of Pb₂ZrTiO₆ are found here."], "why_null": "Values of electron_barrier_eV, hole_barrier_eV, interface_dipole_eV and other_endings that aren't known to be sound are left out."}, "run_times": ["structure search with the learned potential PET-MAD and D3 (174 atoms): 617 s on 16 vCPUs (AMD EPYC).", "r²SCAN+rVV10 potentials and edges of a bulk crystal in our DFT code (10 atoms): 7 s on 16 vCPUs (AMD EPYC).", "HSE06 band edges of a bulk crystal in our DFT code (10 atoms): 39 s on 16 vCPUs (Intel Xeon).", "r²SCAN+rVV10 relaxation of a slab in our DFT code, 5 runs (24 to 174 atoms): 22 to 1,157 s each on 16 vCPUs (AMD EPYC, Intel Xeon).", "r²SCAN+rVV10 single point of a slab in our DFT code, 2 runs (174 atoms): 199 to 289 s each on 60 vCPUs (AMD EPYC, Intel Xeon).", "r²SCAN+rVV10 single point of a slab in our DFT code, 2 runs (150 atoms): 397 to 486 s each on 16 vCPUs (Intel Xeon).", "r²SCAN+rVV10 single point of a slab in our DFT code (24 atoms): 105 s on 16 vCPUs (Intel Xeon).", "HSE06 band edges of Pb₂ZrTiO₆, at listed points and over the zone, in our DFT code (10 atoms): 21 s on 16 vCPUs (AMD EPYC).", "HSE06 band edges of Pb₂ZrTiO₆ over the zone, without and with spin–orbit coupling, each started from r²SCAN, in our DFT code (10 atoms): 351 s on 16 vCPUs (Intel Xeon)."]}